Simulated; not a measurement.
{"formula": "Y2Pd3AuSn4", "space_group": "P-4m2", "property": "orbital make-up of the electronic states", "method": {"name": "r²SCAN, with Löwdin's projections of the states", "program": "our DFT code", "known_error": "In our tests on 61 crystals, our DFT code and VASP agreed within 0.05 eV on a centre and 1 point on a share nine times in ten, but another choice of orbitals often changes a share by 10 to 60% of itself, and typically moves a centre by 0.1 eV, or by 0.3 for an early metal's d and 0.7 for a metal's p."}, "notes": ["Our DFT code projects the states on free atoms' orbitals, made orthogonal by Löwdin's method, and our own script averages over energy, so counts and shares are approximate.", "A shell's centre is the mean energy of the middle 80% of its filled states, over all its element's atoms, and its marks are the means around their 10% and 90% points. Its count includes its share of the bonds, so a formally empty shell has one too.", "Energies are from the Fermi level, and states are counted down to −12 eV, or −17 for Y 4d, Sn 5s and Sn 5p. A shell may have gaps between its marks, so its centre is a mean and needn't be a level. Weight in a distant band can pull a mark far out, and the centre too.", "Densities of states are of both spins, and are converged to about 5%, except beside narrow peaks and in dips. Those at the Fermi level are averaged over about 0.1 eV, so beside a steep edge they take in its tail.", "The rest of the states lies in shells that aren't named, such as most elements' outer s, or in no orbital, as between the atoms. Most metals' empty p shells aren't projected on, so their neighbours' counts and shares take in part of that weight.", "The d shell of Y is wide enough to take in part of the neighbours' states, so its weight in the filled states and at the Fermi level can be too high.", "These states are calculated without spin–orbit coupling, which would split Au 5d and Sn 5p."], "structure": {"cell": {"a": 4.441, "c": 11.116}, "sites": [["Y", "2g", 0, 0.5, 0.239], ["Pd", "1a", 0, 0, 0], ["Pd", "2g", 0, 0.5, 0.6333], ["Au", "1b", 0.5, 0.5, 0], ["Sn", "1c", 0.5, 0.5, 0.5], ["Sn", "1d", 0, 0, 0.5], ["Sn", "2g", 0, 0.5, 0.863]], "relaxed_in": "r²SCAN", "starting_structure": "a guess, made by putting other elements into a known structure and scaling its cell"}, "values": {"filled_shells": {"Y 4d": {"electrons_per_atom": 2.0, "centre_eV": -2.12, "lower_mark_eV": -6.7, "upper_mark_eV": -0.3}, "Pd 4d": {"electrons_per_atom": 9.3, "centre_eV": -3.53, "lower_mark_eV": -5.0, "upper_mark_eV": -2.0}, "Au 5d": {"electrons_per_atom": 9.6, "centre_eV": -5.19, "lower_mark_eV": -6.1, "upper_mark_eV": -3.4}, "Sn 5s": {"electrons_per_atom": 1.4, "centre_eV": -7.99, "lower_mark_eV": -10.0, "upper_mark_eV": -2.6}, "Sn 5p": {"electrons_per_atom": 2.9, "centre_eV": -3.28, "lower_mark_eV": -6.5, "upper_mark_eV": -0.7}}, "states_at_the_fermi_level_per_eV_per_atom": 0.4, "mean_states_per_eV_per_atom_in_ranges_from_the_fermi_level": {"−1.5 to 0 eV": 0.54, "−0.3 to 0 eV": 0.44, "0 to 0.3 eV": 0.36, "0 to 1.5 eV": 0.33}, "shares_at_the_fermi_level_percent": {"Sn 5p": 35, "Y 4d": 33, "Pd 4d": 16, "Sn 5s": 6, "Au 5d": 3, "the rest": 8}, "states_at_the_fermi_level_per_eV_per_atom_of_its_element": {"Y 4d": 0.67, "Pd 4d": 0.21, "Au 5d": 0.1, "Sn 5s": 0.064, "Sn 5p": 0.35}}, "ground_state": {"method": "r²SCAN", "program": "our DFT code", "energy_above_hull_meV_per_atom": 103, "magnetic_order": "none"}, "notes_on_the_results": {"notes": ["Within 1.5 eV of the Fermi level the density of states, per eV and atom and averaged over about 0.1 eV, is highest (0.72) at −1.20 eV. Within 1.5 eV of the Fermi level it is lowest (0.15) at +1.40 eV."]}, "run_times": {"this_property": ["Our DFT code, r²SCAN single point with density of states (10 atoms, 256 k-points, 1,350-point k-mesh for the density of states): 46 s on 16 vCPUs (Intel Xeon)."]}}